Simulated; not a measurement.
{"material": "Pa-3 SrN₂O₆(111) on P3₂21 SiO₂(10-10)", "family": "junctions of semiconductors and insulators", "design": {"substrate": "SiO2", "film": "SrN2O6", "fit": 1}, "method": "One abrupt interface between two stoichiometric slabs in vacuum, at 0 K, with the film strained to the substrate. Indices are on the axes of each space group's standard setting. Each crystal was relaxed beforehand in r²SCAN+rVV10 in VASP. The learned potential PET-MAD ranked its faces and endings, and with D3 chose the arrangement, and but for magnetic metals and some other magnets set the film's thinning and inner displacements and each slab's far face, which DFT holds as they are. r²SCAN+rVV10 in our DFT code (PAW, 480 eV, dipole correction) relaxed up to 6 Å on each side of the interface, and the same atoms of each slab alone, for up to three pairs of endings. The values are those of the pair with the highest work of separation less the cost of its two cuts, which is the potential's less what the bare slabs gain in DFT. That pair's bare substrate is then looked up in a table, made once beforehand, of the slabs that this library's calculations relaxed for the same cut of that face. The lowest in the same cell and on the same k-mesh is taken, unless one on another mesh, or in a smaller cell that tiles this one, is clearly lower. Any with more paired anions is passed over. The table's slab is run as it stands, in this cell and on this k-mesh, and here it's 0.68 J/m² lower than the search's own. So the work of separation, the substrate's bare levels and the dipole are that slab's. The bare film is the search's own, and may not be its lowest. The field that carries the joined cell's band edges to the interface is still fitted with the search's own slab. Band edges are those of the unstrained bulk crystals in HSE06, plus any spin–orbit shift, lined up by the atoms' potentials in each slab's middle, and followed to the interface along any field there. The spin–orbit shifts of SrN₂O₆ are from r²SCAN in VASP.", "check_against_measurements": {"summary": "The valence offsets were compared with published measurements on 103 pairs, whatever face was measured, and the conduction offsets on 40, many of them derived from measured gaps. They were 0.91 and 0.93 eV off (root mean square). Half of the valence offsets were within 0.38 eV, but 19 missed by over 1 eV, and the worst by 3.9 eV. Sorted afterwards, those with a face that is said to be made neutral by a partly filled plane, or with a warning of a field, did no better than predicting no change, and those with a gap of over 6 eV were about 1.2 eV off. The work and the dipole are unchecked. About a fifth of the library was added after this comparison: most of its magnets, ordered alloys and semimetals, every crystal of over 24 atoms, and those with Pr, Nd or a noble gas.", "properties": {"valence offset": {"bar": "missed, with a mean error in a change of 0.92 eV, against a bar of 0.35 and 1.76 for predicting no change", "least_change_taken_as_resolved": "0.95 eV"}, "conduction offset": {"bar": "missed, with a mean error in a change of 0.70 eV, against a bar of 0.35 and 1.42 for predicting no change", "least_change_taken_as_resolved": "0.95 eV"}}}, "warnings": ["Only those faces of SrN₂O₆ that have small cells were tried, so it may have one of lower energy.", "Nothing tests how far the two crystals would react in time, or whether this interface could be grown. Other faces, endings or oxygen contents can give very different values."], "caution": "Some of these results are doubtful; see the notes after them.", "substrate": {"formula": "SiO2", "space_group": "P3_221", "lattice_lengths_A": [4.874, 4.874, 5.383], "face": "(10-10)", "cells_in_the_ending": 1, "outer_planes_before_relaxing": "O, SiO at 0.7 Å, SiO at 1.2 Å, O at 1.9 Å", "on_the_relaxed_bare_face": "each element's outermost atom lies at a depth of 0.0 Å for O and 0.6 Å for Si", "hse06_gap_eV": 7.86, "r2scan_rvv10_gap_without_spin_orbit_coupling_eV": 6.59, "spin_orbit_coupling_included": false, "bare_ionisation_energy_eV": 9.02, "bare_electron_affinity_eV": 1.15}, "film": {"formula": "SrN2O6", "space_group": "Pa-3", "lattice_lengths_A": [7.684, 7.684, 7.684], "face": "(111)", "cells_in_the_ending": 1, "outer_planes_before_relaxing": "O₆, N₃ at 0.6 Å, NO₆ at 1.9 Å, Sr₄NO₃ at 2.2 Å", "on_the_relaxed_bare_face": "each element's outermost atom lies at a depth of 0.0 Å for O, 0.6 Å for N and 2.0 Å for Sr", "note": "The lattice lengths are the unstrained crystal's, and the bare levels the strained film's.", "hse06_gap_eV": 5.78, "r2scan_rvv10_gap_without_spin_orbit_coupling_eV": 4.31, "spin_orbit_coupling_included": true, "bare_ionisation_energy_eV": 9.76, "bare_electron_affinity_eV": 3.98}, "fit": "1 cell of SrN₂O₆(111) on 4 of SiO₂(10-10), with [1-10] along [0001], in 104.9 Å² and 360 atoms; the film is strained by +3.6% and −0.9% in the plane and +0.1% along its normal", "values": {"valence_offset_eV": null, "conduction_offset_eV": null, "work_of_separation_J_per_m2": null, "shortest_distance_across_A": null, "interface_dipole_eV": null, "alignment": null}, "standard_errors": {}, "definitions": {"valence_offset_eV": "The film's valence edge less the substrate's.", "conduction_offset_eV": "The film's conduction edge less the substrate's.", "work_of_separation_J_per_m2": "The energy to part the interface into two relaxed slabs, with the film still strained.", "shortest_distance_across_A": "The shortest distance between an atom of the substrate and one of the film.", "interface_dipole_eV": "How far joining raises the film's levels against the substrate's, from where a common vacuum level puts them."}, "search": ["SiO₂ ends, before relaxing and in one cell of its face, in O, SiO at 0.7 Å, SiO at 1.2 Å, O at 1.9 Å", "SrN₂O₆ ends, before relaxing and in one cell of its face, in O₆, N₃ at 0.6 Å, NO₆ at 1.9 Å, Sr₄NO₃ at 2.2 Å"], "other_endings": null, "bonding": null, "structure": {"cell_A": [[0.0, 10.766, 0.0], [-9.748, -5.383, 0.0], [0.0, 0.0, 57.6]], "symbols": "O Si O O O Si Si O O O Si O O O Si Si O O O Si O O O Si Si O O O Si O O O Si Si O O O Si O O O Si Si O O O Si O O O Si Si O O O Si O O O Si Si O O O Si O O O Si Si O O O Si O O O Si Si O O O Si O O O Si Si O O O Si O O O Si Si O O O Si O O O Si Si O O O Si O O O Si Si O O O Si O O O Si Si O O O Si O O O Si Si O O O Si O O O Si Si O O O Si O O O Si Si O O O Si O O O Si Si O O O Si O O O Si Si O O O Si O O O Si Si O O O O O O O O N N N O O O N O O O Sr Sr Sr Sr O O O N O O O N N N O O O O O O O O O O O O N N N O O O N O O O Sr Sr Sr Sr O O O N O O O N N N O O O O O O O O O O O O N N N O O O N O O O Sr Sr Sr Sr O O O N O O O N N N O O O O O O O O O O O O N N N O O O N O O O Sr Sr Sr Sr O O O N O O O N N N O O O O O O O O O O O O N N N O O O N O O O Sr Sr Sr Sr O O O N O O O N N N O O O O O O", "substrate_atoms": 180, "positions_from_the_learned_potential_A": [[-0.4, 4.51, 6.92], [-4.91, 3.75, 8.17], [-0.74, 2.42, 8.72], [-3.8, 4.2, 9.27], [-2.75, 1.18, 9.86], [-1.28, 1.79, 10.11], [-3.71, -0.0, 10.38], [-0.32, 0.6, 10.61], [-1.31, 2.97, 11.21], [-3.18, 4.76, 11.76], [-2.26, 3.58, 12.37], [-3.2, 2.4, 12.93], [-1.33, 4.19, 13.53], [-0.35, 1.19, 14.1], [-3.74, 1.79, 14.33], [-1.31, -0.0, 14.63], [-2.78, 0.6, 14.85], [-3.77, 2.98, 15.42], [-0.76, 4.78, 16.02], [-4.7, 3.59, 16.59], [-0.76, 2.4, 17.16], [-3.77, 4.19, 17.75], [-2.78, 1.19, 18.32], [-1.31, 1.79, 18.55], [-3.74, -0.0, 18.85], [-0.35, 0.6, 19.07], [-1.33, 2.98, 19.64], [-3.2, 4.78, 20.24], [-2.26, 3.59, 20.81], [-3.2, 2.4, 21.38], [-1.33, 4.19, 21.98], [-0.35, 1.19, 22.54], [-3.74, 1.79, 22.77], [-1.3, 0.01, 23.06], [-2.77, 0.6, 23.29], [-3.85, 2.9, 23.95], [-0.71, 4.77, 24.45], [-4.73, 3.58, 25.11], [-0.79, 2.52, 25.8], [-3.65, 4.25, 26.13], [-2.74, 1.31, 26.94], [-1.23, 1.89, 27.24], [-3.71, 0.08, 27.09], [-0.3, 0.55, 27.47], [-1.19, 2.81, 28.51], [-0.4, 9.89, 6.92], [-4.91, -1.63, 8.17], [-0.74, 7.8, 8.72], [-3.8, -1.19, 9.27], [-2.75, 6.56, 9.86], [-1.28, 7.18, 10.11], [-3.71, 5.38, 10.38], [-0.32, 5.98, 10.61], [-1.31, 8.35, 11.21], [-3.18, -0.62, 11.76], [-2.26, 8.96, 12.37], [-3.2, 7.78, 12.93], [-1.33, 9.58, 13.53], [-0.35, 6.57, 14.1], [-3.74, 7.18, 14.33], [-1.31, 5.38, 14.63], [-2.78, 5.99, 14.85], [-3.77, 8.37, 15.42], [-0.76, 10.16, 16.02], [-4.7, -1.79, 16.59], [-0.76, 7.78, 17.16], [-3.77, -1.19, 17.75], [-2.78, 6.57, 18.32], [-1.31, 7.18, 18.55], [-3.74, 5.38, 18.85], [-0.35, 5.99, 19.07], [-1.33, 8.37, 19.64], [-3.2, -0.6, 20.24], [-2.26, 8.97, 20.81], [-3.2, 7.78, 21.38], [-1.33, 9.58, 21.98], [-0.35, 6.57, 22.54], [-3.74, 7.18, 22.77], [-1.29, 5.38, 23.08], [-2.78, 5.98, 23.29], [-3.8, 8.34, 23.87], [-0.68, 10.25, 24.45], [-4.63, -1.72, 25.05], [-0.77, 7.88, 25.51], [-3.5, -1.07, 26.03], [-2.86, 6.77, 26.53], [-1.35, 7.32, 26.92], [-3.77, 5.57, 27.01], [-0.52, 5.93, 27.17], [-1.23, 8.26, 28.16], [-5.28, -0.88, 6.92], [-0.03, 3.75, 8.17], [-5.61, -2.96, 8.72], [-8.67, -1.19, 9.27], [-7.62, -4.21, 9.86], [-6.15, 7.18, 10.11], [-8.59, 5.38, 10.38], [-5.19, 5.98, 10.61], [-6.19, -2.41, 11.21], [-8.05, -0.62, 11.76], [-7.13, -1.8, 12.37], [-8.07, -2.99, 12.93], [-6.2, -1.19, 13.53], [-5.22, 6.57, 14.1], [-8.62, -3.59, 14.33], [-6.18, 5.38, 14.63], [-7.66, 5.99, 14.85], [-8.64, -2.4, 15.42], [-5.64, -0.6, 16.02], [-9.57, -1.79, 16.59], [-5.64, -2.98, 17.16], [-8.64, -1.19, 17.75], [-7.66, -4.19, 18.32], [-6.18, 7.18, 18.55], [-8.62, 5.38, 18.85], [-5.22, 5.99, 19.07], [-6.2, -2.4, 19.64], [-8.07, -0.6, 20.24], [-7.14, -1.79, 20.81], [-8.07, -2.98, 21.38], [-6.2, -1.19, 21.98], [-5.22, 6.57, 22.54], [-8.62, -3.59, 22.77], [-6.17, 5.38, 23.07], [-7.65, 5.98, 23.27], [-8.67, -2.44, 23.91], [-5.57, -0.55, 24.45], [-9.57, -1.81, 25.09], [-5.58, -2.72, 25.85], [-8.56, -1.2, 26.23], [-7.64, -4.1, 26.48], [-6.24, 7.27, 27.11], [-8.56, 5.5, 27.07], [-5.28, 5.94, 27.31], [-6.43, -2.72, 28.46], [-5.28, 4.51, 6.92], [-0.03, 9.14, 8.17], [-5.61, 2.42, 8.72], [-8.67, 4.2, 9.27], [-7.62, 1.18, 9.86], [-6.15, 1.79, 10.11], [-8.59, -0.0, 10.38], [-5.19, 0.6, 10.61], [-6.19, 2.97, 11.21], [-8.05, 4.76, 11.76], [-7.13, 3.58, 12.37], [-8.07, 2.4, 12.93], [-6.2, 4.19, 13.53], [-5.22, 1.19, 14.1], [-8.62, 1.79, 14.33], [-6.18, -0.0, 14.63], [-7.66, 0.6, 14.85], [-8.64, 2.98, 15.42], [-5.64, 4.78, 16.02], [-9.57, 3.59, 16.59], [-5.64, 2.4, 17.16], [-8.64, 4.19, 17.75], [-7.66, 1.19, 18.32], [-6.18, 1.79, 18.55], [-8.62, -0.0, 18.85], [-5.22, 0.6, 19.07], [-6.2, 2.98, 19.64], [-8.07, 4.78, 20.24], [-7.14, 3.59, 20.81], [-8.07, 2.4, 21.38], [-6.2, 4.19, 21.98], [-5.22, 1.19, 22.54], [-8.62, 1.79, 22.77], [-6.17, 0.0, 23.07], [-7.65, 0.6, 23.29], [-8.6, 3.0, 23.84], [-5.61, 4.78, 24.46], [-9.53, 3.63, 24.99], [-5.71, 2.6, 25.92], [-8.55, 4.18, 26.17], [-7.68, 1.18, 26.92], [-6.18, 1.8, 27.26], [-8.76, 0.06, 27.18], [-5.24, 0.45, 27.28], [-6.18, 2.52, 28.65], [-8.0, 2.17, 50.58], [-4.24, 7.97, 50.59], [-0.96, 1.93, 50.56], [-4.17, 5.8, 50.68], [-2.97, 2.76, 50.59], [-6.12, 3.27, 50.64], [-4.26, 6.84, 50.05], [-1.95, 2.43, 49.98], [-7.02, 2.71, 50.01], [-1.89, 2.61, 48.71], [-6.95, 2.67, 48.74], [-4.38, 6.79, 48.77], [-1.19, 9.41, 48.79], [-1.67, 8.25, 48.78], [-1.94, -0.37, 48.77], [-9.69, 4.18, 48.81], [-4.43, 4.01, 48.71], [-9.21, 1.4, 48.45], [-4.39, -1.4, 48.45], [-9.36, -3.98, 48.44], [-6.92, -0.31, 48.78], [-7.06, -2.47, 48.81], [-8.86, -1.27, 48.72], [-7.61, -1.35, 48.77], [-6.98, 5.47, 48.3], [-1.82, 5.44, 48.32], [-4.43, 1.26, 48.22], [-4.89, 1.33, 47.05], [-6.72, 5.75, 47.11], [-1.75, 5.09, 47.12], [-5.03, 2.43, 46.5], [-5.69, 5.32, 46.57], [-2.7, 4.49, 46.58], [-0.71, 5.36, 46.45], [-5.19, 0.28, 46.44], [-7.51, 6.49, 46.46], [-4.95, -2.66, 46.23], [-0.57, 2.45, 46.22], [-7.88, 1.66, 46.24], [-0.64, 0.28, 46.17], [-9.73, 2.79, 46.16], [-2.99, 9.03, 46.14], [-0.83, 1.39, 45.61], [-8.69, 2.38, 45.61], [-3.91, 8.39, 45.59], [-8.45, 2.67, 44.42], [-3.8, 8.03, 44.41], [-1.27, 1.44, 44.44], [-7.79, -1.32, 44.27], [-8.47, -2.38, 44.26], [-8.36, -0.2, 44.25], [-6.52, -1.39, 44.27], [-1.25, 9.44, 44.1], [-6.13, 6.75, 44.1], [-1.26, 4.05, 44.1], [-6.13, 1.36, 44.1], [-3.79, 5.1, 43.94], [-3.91, 2.92, 43.95], [-5.74, 4.12, 43.92], [-4.48, 4.04, 43.93], [-3.81, 0.05, 43.78], [-8.46, 5.46, 43.8], [-1.24, 6.66, 43.77], [-1.66, 6.74, 42.58], [-3.52, 0.35, 42.6], [-8.35, 5.08, 42.61], [-1.76, 7.87, 42.02], [-2.48, -0.12, 42.06], [-9.3, 4.45, 42.05], [-7.3, 5.31, 41.96], [-1.98, 5.69, 41.96], [-4.27, 1.12, 41.94], [-1.71, 2.8, 41.8], [-7.03, 2.42, 41.81], [-4.74, 6.99, 41.82], [-7.26, 0.24, 41.74], [-6.53, -2.54, 41.7], [-9.45, -1.73, 41.71], [-7.35, 1.37, 41.19], [-5.49, -3.01, 41.16], [-0.66, 3.03, 41.15], [-5.2, -2.71, 39.98], [-0.55, 2.65, 39.96], [-7.77, 1.44, 40.0], [-4.54, 4.06, 39.83], [-5.22, 3.0, 39.81], [-5.11, 5.19, 39.81], [-3.27, 4.0, 39.83], [-7.75, -1.33, 39.66], [-2.88, 1.36, 39.66], [-7.75, 4.05, 39.66], [-2.88, 6.74, 39.66], [-0.54, -0.28, 39.5], [-0.66, 8.3, 39.5], [-2.49, -1.27, 39.48], [-1.23, 9.43, 39.49], [-0.56, 5.44, 39.34], [-5.21, 0.08, 39.36], [-7.74, -4.1, 39.33], [-8.16, -4.02, 38.14], [-0.27, 5.74, 38.15], [-5.1, -0.31, 38.17], [-8.26, -2.9, 37.58], [-8.98, -0.12, 37.62], [-6.05, -0.93, 37.61], [-4.05, -0.07, 37.52], [-8.48, 5.69, 37.51], [-1.02, 6.51, 37.5], [-8.21, 2.8, 37.36], [-3.78, 7.8, 37.36], [-1.49, 1.61, 37.38], [-4.01, 5.62, 37.3], [-3.28, 2.85, 37.26], [-6.2, 3.65, 37.27], [-4.1, 6.75, 36.74], [-2.24, 2.38, 36.72], [-7.16, 3.03, 36.71], [-1.95, 2.67, 35.54], [-7.05, 2.65, 35.52], [-4.52, 6.83, 35.56], [-1.29, 9.44, 35.38], [-1.97, 8.38, 35.37], [-1.86, -0.2, 35.36], [-0.02, 9.38, 35.39], [-4.5, 4.05, 35.22], [-9.38, 1.36, 35.22], [-4.5, -1.33, 35.22], [-9.38, -4.02, 35.22], [-7.04, -0.28, 35.05], [-7.16, -2.46, 35.06], [-8.99, -1.27, 35.04], [-7.73, -1.34, 35.04], [-7.06, 5.44, 34.89], [-1.97, 5.46, 34.91], [-4.49, 1.28, 34.88], [-4.97, 1.39, 33.73], [-6.73, 5.81, 33.74], [-1.88, 4.94, 33.76], [-5.29, 2.51, 33.28], [-5.6, 5.54, 33.31], [-2.85, 4.31, 33.28], [-0.84, 5.04, 33.1], [-5.12, 0.37, 33.02], [-7.53, 6.49, 33.05], [-5.11, -2.41, 32.97], [-0.84, 1.78, 32.7], [-8.1, 1.36, 32.87], [-0.43, 10.42, 32.73], [-0.32, 7.64, 32.72], [-3.05, 9.04, 33.03], [-0.94, 0.63, 32.18], [-9.07, 1.76, 32.18], [-3.91, 8.25, 32.6], [-9.04, 1.66, 30.92], [-3.6, 7.38, 31.77], [-1.57, 0.51, 31.09], [-8.18, -1.01, 29.81], [-8.72, -1.86, 30.51], [-8.88, -0.44, 28.88], [-7.03, -0.62, 30.03], [-1.55, 8.54, 30.48], [-6.27, -3.24, 30.75], [-1.81, 3.18, 30.68], [-6.32, 1.69, 30.86], [-4.99, 5.48, 30.37], [-4.42, 3.45, 30.86], [-6.46, 4.12, 31.15], [-5.3, 4.36, 30.79], [-4.27, -1.08, 30.51], [-8.44, 6.1, 30.43], [-1.98, 5.74, 30.22], [-2.8, 5.99, 29.35], [-3.95, -0.26, 29.67], [-8.48, 5.15, 29.67], [-3.34, 7.06, 29.19], [-3.34, -0.75, 28.6], [-9.09, 4.12, 29.86], [-7.74, 5.21, 28.56], [-3.06, 5.01, 28.51], [-4.07, 0.95, 29.78]], "relaxed_positions_A": [[-0.4, 4.51, 6.92], [-4.91, 3.75, 8.17], [-0.74, 2.42, 8.72], [-3.8, 4.2, 9.27], [-2.75, 1.18, 9.86], [-1.28, 1.79, 10.11], [-3.71, -0.0, 10.38], [-0.32, 0.6, 10.61], [-1.31, 2.97, 11.21], [-3.18, 4.76, 11.76], [-2.26, 3.58, 12.37], [-3.2, 2.4, 12.93], [-1.33, 4.19, 13.53], [-0.35, 1.19, 14.1], [-3.74, 1.79, 14.33], [-1.31, 0.0, 14.63], [-2.78, 0.6, 14.85], [-3.77, 2.98, 15.42], [-0.76, 4.78, 16.02], [-4.7, 3.59, 16.59], [-0.76, 2.4, 17.16], [-3.77, 4.19, 17.75], [-2.78, 1.19, 18.32], [-1.31, 1.79, 18.55], [-3.74, 0.0, 18.85], [-0.35, 0.6, 19.07], [-1.33, 2.98, 19.64], [-3.2, 4.78, 20.24], [-2.26, 3.59, 20.81], [-3.2, 2.4, 21.38], [-1.33, 4.19, 21.98], [-0.35, 1.19, 22.54], [-3.74, 1.79, 22.77], [-1.3, 0.01, 23.06], [-2.78, 0.6, 23.28], [-3.84, 2.9, 23.94], [-0.72, 4.78, 24.45], [-4.73, 3.58, 25.11], [-0.73, 2.55, 25.82], [-3.65, 4.24, 26.15], [-2.76, 1.31, 26.8], [-1.27, 1.89, 27.21], [-3.7, 0.08, 27.1], [-0.38, 0.52, 27.42], [-1.28, 2.74, 28.51], [-0.4, 9.89, 6.92], [-4.91, -1.63, 8.17], [-0.74, 7.8, 8.72], [-3.8, -1.19, 9.27], [-2.75, 6.56, 9.86], [-1.28, 7.18, 10.11], [-3.71, 5.38, 10.38], [-0.32, 5.98, 10.61], [-1.31, 8.35, 11.21], [-3.18, -0.62, 11.76], [-2.26, 8.96, 12.37], [-3.2, 7.78, 12.93], [-1.33, 9.58, 13.53], [-0.35, 6.57, 14.1], [-3.74, 7.18, 14.33], [-1.31, 5.38, 14.63], [-2.78, 5.99, 14.85], [-3.77, 8.37, 15.42], [-0.76, 10.16, 16.02], [-4.7, -1.79, 16.59], [-0.76, 7.78, 17.16], [-3.77, -1.19, 17.75], [-2.78, 6.57, 18.32], [-1.31, 7.18, 18.55], [-3.74, 5.38, 18.85], [-0.35, 5.99, 19.07], [-1.33, 8.37, 19.64], [-3.2, -0.6, 20.24], [-2.26, 8.97, 20.81], [-3.2, 7.78, 21.38], [-1.33, 9.58, 21.98], [-0.35, 6.57, 22.54], [-3.74, 7.18, 22.77], [-1.3, 5.38, 23.07], [-2.78, 5.98, 23.29], [-3.82, 8.33, 23.89], [-0.69, 10.25, 24.45], [-4.68, -1.76, 25.07], [-0.74, 7.88, 25.47], [-3.56, -1.14, 26.08], [-2.82, 6.78, 26.52], [-1.31, 7.35, 26.88], [-3.73, 5.57, 27.02], [-0.51, 5.94, 27.17], [-1.16, 8.32, 28.11], [-5.28, -0.88, 6.92], [-0.03, 3.75, 8.17], [-5.61, -2.96, 8.72], [-8.67, -1.19, 9.27], [-7.62, -4.21, 9.86], [-6.15, 7.18, 10.11], [-8.59, 5.38, 10.38], [-5.19, 5.98, 10.61], [-6.19, -2.41, 11.21], [-8.05, -0.62, 11.76], [-7.13, -1.8, 12.37], [-8.07, -2.99, 12.93], [-6.2, -1.19, 13.53], [-5.22, 6.57, 14.1], [-8.62, -3.59, 14.33], [-6.18, 5.38, 14.63], [-7.66, 5.99, 14.85], [-8.64, -2.4, 15.42], [-5.64, -0.6, 16.02], [-9.57, -1.79, 16.59], [-5.64, -2.98, 17.16], [-8.64, -1.19, 17.75], [-7.66, -4.19, 18.32], [-6.18, 7.18, 18.55], [-8.62, 5.38, 18.85], [-5.22, 5.99, 19.07], [-6.2, -2.4, 19.64], [-8.07, -0.6, 20.24], [-7.14, -1.79, 20.81], [-8.07, -2.98, 21.38], [-6.2, -1.19, 21.98], [-5.22, 6.57, 22.54], [-8.62, -3.59, 22.77], [-6.17, 5.38, 23.07], [-7.65, 5.99, 23.29], [-8.66, -2.44, 23.91], [-5.59, -0.57, 24.46], [-9.55, -1.77, 25.08], [-5.65, -2.77, 25.84], [-8.51, -1.12, 26.16], [-7.66, -4.11, 26.8], [-6.19, 7.28, 27.2], [-8.63, 5.44, 27.13], [-5.24, 5.94, 27.35], [-6.23, -2.65, 28.53], [-5.28, 4.51, 6.92], [-0.03, 9.14, 8.17], [-5.61, 2.42, 8.72], [-8.67, 4.2, 9.27], [-7.62, 1.18, 9.86], [-6.15, 1.79, 10.11], [-8.59, -0.0, 10.38], [-5.19, 0.6, 10.61], [-6.19, 2.97, 11.21], [-8.05, 4.76, 11.76], [-7.13, 3.58, 12.37], [-8.07, 2.4, 12.93], [-6.2, 4.19, 13.53], [-5.22, 1.19, 14.1], [-8.62, 1.79, 14.33], [-6.18, 0.0, 14.63], [-7.66, 0.6, 14.85], [-8.64, 2.98, 15.42], [-5.64, 4.78, 16.02], [-9.57, 3.59, 16.59], [-5.64, 2.4, 17.16], [-8.64, 4.19, 17.75], [-7.66, 1.19, 18.32], [-6.18, 1.79, 18.55], [-8.62, 0.0, 18.85], [-5.22, 0.6, 19.07], [-6.2, 2.98, 19.64], [-8.07, 4.78, 20.24], [-7.14, 3.59, 20.81], [-8.07, 2.4, 21.38], [-6.2, 4.19, 21.98], [-5.22, 1.19, 22.54], [-8.62, 1.79, 22.77], [-6.17, 0.0, 23.07], [-7.65, 0.6, 23.31], [-8.59, 3.03, 23.81], [-5.62, 4.78, 24.46], [-9.51, 3.65, 24.96], [-5.71, 2.57, 25.9], [-8.52, 4.22, 26.11], [-7.67, 1.23, 27.09], [-6.14, 1.83, 27.29], [-8.75, 0.08, 27.18], [-5.23, 0.45, 27.33], [-6.05, 2.62, 28.64], [-8.0, 2.27, 50.55], [-4.25, 8.06, 50.56], [-0.97, 2.02, 50.53], [-4.18, 5.89, 50.65], [-2.98, 2.85, 50.55], [-6.13, 3.36, 50.61], [-4.27, 6.94, 50.02], [-1.96, 2.52, 49.95], [-7.02, 2.81, 49.98], [-1.9, 2.7, 48.68], [-6.96, 2.76, 48.71], [-4.39, 6.89, 48.74], [-1.2, 9.5, 48.76], [-1.67, 8.35, 48.75], [-1.95, -0.27, 48.74], [-9.7, 4.28, 48.78], [-4.43, 4.11, 48.68], [-9.21, 1.5, 48.42], [-4.4, -1.31, 48.42], [-9.36, -3.89, 48.41], [-6.93, -0.22, 48.75], [-7.07, -2.38, 48.78], [-8.87, -1.17, 48.69], [-7.62, -1.26, 48.74], [-6.99, 5.57, 48.27], [-1.83, 5.53, 48.29], [-4.43, 1.35, 48.19], [-4.89, 1.42, 47.02], [-6.73, 5.85, 47.08], [-1.76, 5.19, 47.09], [-5.04, 2.53, 46.47], [-5.7, 5.41, 46.54], [-2.7, 4.59, 46.55], [-0.72, 5.45, 46.42], [-5.2, 0.37, 46.41], [-7.52, 6.59, 46.43], [-4.96, -2.56, 46.2], [-0.58, 2.54, 46.19], [-7.89, 1.75, 46.21], [-0.65, 0.38, 46.14], [-9.74, 2.88, 46.13], [-2.99, 9.13, 46.11], [-0.84, 1.49, 45.58], [-8.69, 2.47, 45.58], [-3.92, 8.48, 45.56], [-8.46, 2.77, 44.39], [-3.81, 8.12, 44.38], [-1.28, 1.54, 44.41], [-7.79, -1.23, 44.24], [-8.48, -2.29, 44.22], [-8.37, -0.1, 44.22], [-6.53, -1.29, 44.24], [-1.26, 9.53, 44.07], [-6.13, 6.84, 44.07], [-1.26, 4.15, 44.07], [-6.14, 1.45, 44.07], [-3.8, 5.19, 43.91], [-3.92, 3.01, 43.92], [-5.75, 4.21, 43.89], [-4.49, 4.14, 43.9], [-3.82, 0.15, 43.75], [-8.47, 5.55, 43.77], [-1.25, 6.76, 43.74], [-1.67, 6.83, 42.55], [-3.53, 0.45, 42.56], [-8.36, 5.17, 42.58], [-1.77, 7.96, 41.99], [-2.49, -0.03, 42.03], [-9.31, 4.55, 42.02], [-7.31, 5.4, 41.93], [-1.99, 5.79, 41.92], [-4.28, 1.22, 41.91], [-1.72, 2.89, 41.77], [-7.03, 2.51, 41.78], [-4.75, 7.08, 41.79], [-7.27, 0.34, 41.71], [-6.54, -2.44, 41.67], [-9.46, -1.64, 41.68], [-7.36, 1.46, 41.15], [-5.5, -2.91, 41.13], [-0.67, 3.12, 41.12], [-5.21, -2.62, 39.95], [-0.56, 2.74, 39.93], [-7.78, 1.54, 39.97], [-4.54, 4.15, 39.8], [-5.23, 3.09, 39.78], [-5.12, 5.28, 39.78], [-3.28, 4.09, 39.8], [-7.76, -1.24, 39.63], [-2.88, 1.46, 39.63], [-7.76, 4.15, 39.63], [-2.89, 6.84, 39.63], [-0.55, -0.19, 39.47], [-0.67, 8.39, 39.47], [-2.5, -1.17, 39.45], [-1.24, 9.52, 39.45], [-0.57, 5.53, 39.31], [-5.22, 0.17, 39.33], [-7.75, -4.01, 39.29], [-8.17, -3.93, 38.11], [-0.28, 5.83, 38.12], [-5.11, -0.21, 38.14], [-8.27, -2.81, 37.55], [-8.99, -0.03, 37.58], [-6.06, -0.84, 37.58], [-4.06, 0.02, 37.49], [-8.48, 5.79, 37.48], [-1.03, 6.6, 37.46], [-8.22, 2.89, 37.33], [-3.78, 7.89, 37.33], [-1.5, 1.7, 37.35], [-4.02, 5.72, 37.27], [-3.29, 2.94, 37.23], [-6.21, 3.74, 37.24], [-4.11, 6.85, 36.71], [-2.25, 2.47, 36.69], [-7.16, 3.12, 36.68], [-1.96, 2.77, 35.51], [-7.06, 2.74, 35.49], [-4.53, 6.92, 35.53], [-1.29, 9.53, 35.35], [-1.98, 8.47, 35.34], [-1.87, -0.1, 35.33], [-0.03, 9.47, 35.36], [-4.51, 4.15, 35.19], [-9.38, 1.46, 35.19], [-4.51, -1.24, 35.19], [-9.39, -3.93, 35.19], [-7.05, -0.19, 35.02], [-7.17, -2.37, 35.03], [-9.0, -1.17, 35.01], [-7.74, -1.25, 35.01], [-7.07, 5.53, 34.86], [-1.97, 5.55, 34.88], [-4.5, 1.37, 34.85], [-4.98, 1.47, 33.7], [-6.74, 5.91, 33.71], [-1.87, 5.05, 33.73], [-5.3, 2.6, 33.25], [-5.61, 5.64, 33.27], [-2.83, 4.39, 33.24], [-0.83, 5.19, 33.06], [-5.14, 0.46, 32.99], [-7.56, 6.57, 33.01], [-5.07, -2.33, 32.97], [-0.79, 2.01, 32.71], [-8.1, 1.46, 32.8], [-0.52, 10.64, 32.92], [-0.3, 7.79, 32.62], [-3.02, 9.18, 33.01], [-0.95, 0.82, 32.29], [-9.05, 1.86, 32.09], [-3.87, 8.39, 32.56], [-9.0, 1.73, 30.84], [-3.58, 7.56, 31.67], [-1.58, 0.66, 31.2], [-8.11, -0.88, 29.76], [-8.56, -1.6, 30.66], [-8.91, -0.66, 28.77], [-7.0, -0.38, 29.8], [-1.5, 8.68, 30.39], [-6.24, -3.15, 30.82], [-1.74, 3.33, 30.67], [-6.26, 1.81, 30.86], [-4.9, 5.61, 30.35], [-4.36, 3.58, 30.85], [-6.41, 4.27, 31.07], [-5.22, 4.49, 30.76], [-4.3, -0.85, 30.53], [-8.37, 6.42, 29.88], [-1.91, 5.89, 30.23], [-2.73, 6.1, 29.34], [-3.89, -0.07, 29.69], [-8.54, 5.22, 29.74], [-3.27, 7.16, 29.14], [-3.26, -0.63, 28.65], [-9.01, 4.5, 30.59], [-8.18, 4.64, 28.6], [-2.98, 5.08, 28.53], [-3.97, 1.14, 29.75]], "largest_force_eV_per_A": 0.244}, "notes_on_the_results": {"warnings": ["The joined cell has rearranged, moving an atom of O in SrN₂O₆ by 2.3 Å, and another search could end elsewhere.", "Alone, the slab of SiO₂ has rearranged, moving an atom of O by 2.5 Å. Its bare levels are that slab's, and the work is measured against it.", "The method joins the film to the table's slab again only where under 0.5 J/m² of work is left, so this joined cell is the search's own, and may not be the lowest. A lower one would have a higher work, and could have another line-up and dipole.", "The comparison with measurements had each search's own bare slabs and joined cell, so it doesn't test a work that is found this way."], "why_null": "Values of valence_offset_eV, conduction_offset_eV, work_of_separation_J_per_m2, shortest_distance_across_A, interface_dipole_eV, alignment, other_endings and bonding that aren't known to be sound are left out."}, "run_times": ["structure search with the learned potential PET-MAD and D3 (360 atoms): 2,166 s on 16 vCPUs (AMD EPYC).", "r²SCAN+rVV10 potentials and edges of a bulk crystal in our DFT code, 2 runs (9 to 36 atoms): 6 to 8 s each on 16 vCPUs (AMD EPYC).", "HSE06 band edges of a bulk crystal in our DFT code (9 atoms): 16 s on 16 vCPUs (AMD EPYC).", "HSE06 band edges of a bulk crystal in our DFT code (36 atoms): 16 s on 60 vCPUs (AMD EPYC).", "r²SCAN+rVV10 relaxation of a slab in our DFT code, 6 runs (180 to 360 atoms): 358 to 3,688 s each on 16 vCPUs (AMD EPYC, Intel Xeon).", "r²SCAN+rVV10 single point of a slab in our DFT code, 5 runs (180 to 360 atoms): 45 to 306 s each on 16 vCPUs (AMD EPYC, Intel Xeon).", "r²SCAN+rVV10 single point of the table's slab in our DFT code (180 atoms): 48 s on 16 vCPUs (Intel Xeon).", "HSE06 band edges of SiO₂, at listed points and over the zone, in our DFT code (9 atoms): 8 s on 16 vCPUs (AMD EPYC).", "HSE06 band edges of SrN₂O₆, at listed points and over the zone, in our DFT code (36 atoms): 21 s on 16 vCPUs (AMD EPYC)."]}